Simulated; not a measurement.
{"subject": "Diffusion of Cu along the Σ5 (310)[001] symmetric tilt boundary of Rh (fcc)", "series": ["Solutes and the host's own atoms diffusing along the Σ5 (310)[001] symmetric tilt boundary of Rh (fcc), in which the moving element changes", "Diffusion of Cu along grain boundaries of Rh (fcc), in which the boundary changes", "Diffusion of Cu along the Σ5 (310)[001] symmetric tilt boundary of metals, in which the host changes"], "method": "Plane-wave PAW r²SCAN, at a cutoff of 450 eV, with no spin–orbit coupling, zero-point energy, tunnelling or entropy. The periodic cell has 152 sites and one defect, 9.7 Å from its images. Its size is fixed, as are the atoms at its second boundary, 11.8 Å away. The perfect crystal's cell has 108 sites, and meshes that are about as dense. A learned potential proposed the defect's forms and the hops between them, some of several atoms at once, within about 4.5 Å of the boundary. An optimiser of ours then relaxed on r²SCAN's forces the forms that might be lowest, and the forms and saddles of the lowest routes, aiming at 0.03 eV/Å, on 4 k-points and with a Gaussian smearing of 0.25 eV. Those runs had no spin. It passed by those of the host's hops that the potential, corrected by the case's DFT results, put about 0.3 eV or more under their route's top. Hops in which atoms pass from site to site in a ring round the cell were left out. Each relaxed hop was traced from end to end, in steps that move no atom by more than about 1 Å, so a short one may have no points but its ends and its top. No frequencies were calculated. Each energy is a single point on 28 k-points, with a search for lower electronic states, extrapolated from a smearing of 0.15 eV. There the program solves a few k-points and interpolates to the rest, and the search's trials take a coarser mesh. The other methods are such single points on r²SCAN's deciding structures, on 28 k-points, scaled to their own volume of Rh: PBEsol (360 eV, lengths × 0.9943) and RPBE (360 eV, lengths × 1.0142). Lengths, charges and moments are r²SCAN's. A route is a chain of hops that carries Cu on without end, at least partly along the named direction, and its migration barrier is its highest point over that defect's lowest form. A guest and its vacancy or extra atom travel together, within about half the cell's width, so routes on which they part are left out. Each activation energy counts from the lowest state in its own cell, so where the boundary binds the mover it can have a higher one than the crystal and still carry more. An activation energy adds the cost of forming that defect from the lowest state of Cu in the same cell, with the host's atoms taken from or given to the perfect crystal.", "known_errors": "In random cases without a gap, a second search, twice as hard and on another potential, changed the easiest direction's value by 0.03 eV on average (2% of the mean value), and by over 0.1 eV in 4 of 32, and the other direction's by 0.02 eV on average (1% of the mean value), and by over 0.1 eV in 3 of 32. In tests, mostly of metals' grain boundaries, a new search in a cell of about twice the area changed the easiest direction's value by 0.15 eV on average (8% of the mean value), and by over 0.1 eV in 7 of 12, and the other direction's by 0.13 eV on average (6% of the mean value), and by over 0.1 eV in 3 of 11. One ordered boundary or interface at 0 K isn't a real one, which is more disordered and has many routes.", "lab_check": "This sort missed its lab check, of activation energies in metals. Differences between guests in one metal were off by 0.41 eV, or 148% of their measured size. Differences between metals' self-diffusion were off by 0.50 eV, or 54% of their measured size. Most guests' measurements are of the triple product, which includes segregation, and were compared with the route's top over the guest in the perfect crystal. The median of three of our higher-energy boundaries stood for a polycrystal. Each was taken in its easiest direction, though a real polycrystal needs the harder ones too.", "clean_boundary": {"method": "r²SCAN", "crystal": "fcc", "sigma": 5, "disorientation_deg": 36.87, "energy_J_m2": 1.458, "excess_volume_A": 0.35, "work_of_separation_J_m2": 4.14, "roomiest_hole_radius_A": 2.08, "roomiest_hole_radius_in_the_bulk_A": 1.9, "repeat_in_coincidence_cells": 1, "found_by": "A search of 3,467 trials on interatomic potentials, ranked by the learned PET-MAD, varied the grains' slide, the boundary's number of atoms and its repeat, at the crystal's composition. r²SCAN relaxed the lowest candidates, and this is the lowest of those that ended soundly, or the simplest that ties with it."}, "doubts": ["Some of these results are doubtful; see the notes after them."], "in_the_perfect_crystal": [{"defect": "Cu on a site", "searched": {"PET-MAD": {"starts": 5, "forms": 1}, "r²SCAN": {"forms": 1}}, "forms": [{"form": "A", "Cu": {"neighbours_A": {"Rh": [2.68, 2.68, 2.68, 2.68, 2.68, 2.68, 2.68, 2.68, 2.68, 2.68, 2.68, 2.68]}, "next_atom_beyond_those_A": 3.79, "Voronoi_volume_A3": 13.6, "from_the_nearest_Rh_site_A": 0.0, "Bader_charge_e": 0.24}, "over_the_lowest_form_eV": {"r²SCAN": 0.0}}], "lowest_form_over_the_lowest_state_of_Cu_here_eV": {"r²SCAN": 0.0, "PBEsol": 0.0, "RPBE": 0.0}}, {"defect": "Cu in place of Rh, with one Rh vacancy", "searched": {"PET-MAD": {"starts": 20, "forms": 4, "paths": 6}, "r²SCAN": {"forms": 4, "paths": 2}}, "forms": [{"form": "A", "Cu": {"neighbours_A": {"Rh": [2.67, 2.67, 2.68, 2.68, 2.68, 2.68, 2.68, 2.68, 2.69, 2.69, 2.7, 2.7]}, "next_atom_beyond_those_A": 3.79, "Voronoi_volume_A3": 13.6, "from_the_nearest_Rh_site_A": 0.01, "Bader_charge_e": 0.23}, "emptiest_Rh_site_before_it_was_emptied": {"neighbours_A": {"Rh": [2.69, 2.69, 2.69, 2.69, 2.69, 2.69, 2.69, 2.69, 2.69, 2.69, 2.69, 2.69]}, "next_atom_beyond_those_A": 3.8, "Voronoi_volume_A3": 13.7}, "nearest_atom_to_that_site_now_A": 2.64, "Cu_to_that_A": 4.65, "over_the_lowest_form_eV": {"r²SCAN": 0.0}}, {"form": "B", "Cu": {"neighbours_A": {"Rh": [2.67, 2.67, 2.68, 2.68, 2.68, 2.68, 2.68, 2.68, 2.68, 2.68, 2.7, 2.72]}, "next_atom_beyond_those_A": 3.79, "Voronoi_volume_A3": 13.7, "from_the_nearest_Rh_site_A": 0.01, "Bader_charge_e": 0.25}, "emptiest_Rh_site_before_it_was_emptied": {"neighbours_A": {"Rh": [2.69, 2.69, 2.69, 2.69, 2.69, 2.69, 2.69, 2.69, 2.69, 2.69, 2.69, 2.69]}, "next_atom_beyond_those_A": 3.8, "Voronoi_volume_A3": 13.7}, "nearest_atom_to_that_site_now_A": 2.64, "Cu_to_that_A": 5.37, "over_the_lowest_form_eV": {"r²SCAN": 0.02}}, {"form": "C", "Cu": {"neighbours_A": {"Rh": [2.64, 2.64, 2.64, 2.64, 2.67, 2.67, 2.7, 2.7, 2.7, 2.7, 2.73]}, "next_atom_beyond_those_A": 3.72, "Voronoi_volume_A3": 14.6, "from_the_nearest_Rh_site_A": 0.05, "Bader_charge_e": 0.23}, "emptiest_Rh_site_before_it_was_emptied": {"neighbours_A": {"Rh": [2.69, 2.69, 2.69, 2.69, 2.69, 2.69, 2.69, 2.69, 2.69, 2.69, 2.69, 2.69]}, "next_atom_beyond_those_A": 3.8, "Voronoi_volume_A3": 13.7}, "nearest_atom_to_that_site_now_A": 2.64, "Cu_to_that_A": 2.64, "over_the_lowest_form_eV": {"r²SCAN": 0.03}}, {"form": "D", "Cu": {"neighbours_A": {"Rh": [2.67, 2.67, 2.67, 2.67, 2.68, 2.68, 2.68, 2.68, 2.69, 2.69, 2.69, 2.69]}, "next_atom_beyond_those_A": 3.78, "Voronoi_volume_A3": 13.6, "from_the_nearest_Rh_site_A": 0.01, "Bader_charge_e": 0.23}, "emptiest_Rh_site_before_it_was_emptied": {"neighbours_A": {"Rh": [2.69, 2.69, 2.69, 2.69, 2.69, 2.69, 2.69, 2.69, 2.69, 2.69, 2.69, 2.69]}, "next_atom_beyond_those_A": 3.8, "Voronoi_volume_A3": 13.7}, "nearest_atom_to_that_site_now_A": 2.64, "Cu_to_that_A": 3.79, "over_the_lowest_form_eV": {"r²SCAN": 0.09}}], "lowest_form_over_the_lowest_state_of_Cu_here_eV": {"r²SCAN": 1.79, "PBEsol": 2.02, "RPBE": 1.67}, "main_hops": [{"hop": 1, "between_forms": ["C", "C"], "atoms_that_move_A": [["Cu", 2.58]], "Cu_at_the_top": {"neighbours_A": {"Rh": [2.41, 2.41, 2.41, 2.42]}, "next_atom_beyond_those_A": 2.93, "Voronoi_volume_A3": 16.9, "Bader_charge_e": 0.28}, "top_over_its_two_ends_eV": {"r²SCAN": [0.89, 0.89]}, "top_over_the_lowest_form_eV": {"r²SCAN": 0.92}}, {"hop": 2, "between_forms": ["C", "C"], "atoms_that_move_A": [["Rh", 2.62]], "Rh_at_the_top": {"neighbours_A": {"Cu": [2.42], "Rh": [2.43, 2.47, 2.5, 2.83, 2.83, 2.99, 2.99]}, "next_atom_beyond_those_A": 3.45, "Voronoi_volume_A3": 17.1, "Bader_charge_e": 0.04}, "top_over_its_two_ends_eV": {"r²SCAN": [1.63, 1.63]}, "top_over_the_lowest_form_eV": {"r²SCAN": 1.65}}], "lowest_route_in_any_direction": {"hops_in_a_repeat": 4, "repeat_A": 2.69, "highest_hop": 2, "migration_barrier_eV": {"r²SCAN": 1.65, "PBEsol": 1.76, "RPBE": 1.54}}}, {"defect": "Cu as an interstitial, or on a site beside an interstitial Rh atom", "not_calculated": "The learned potential put this defect's forms, and any routes that it found, over 1 eV above another's."}], "at_the_boundary": [{"defect": "Cu on a site", "searched": {"PET-MAD": {"starts": 23, "forms": 7}, "r²SCAN": {"forms": 5}}, "forms": [{"form": "A", "Cu": {"height_A": 1.84, "neighbours_A": {"Rh": [2.43, 2.54, 2.58, 2.59, 2.59, 2.6, 2.67, 2.67, 2.74, 2.75]}, "next_atom_beyond_those_A": 3.61, "Voronoi_volume_A3": 13.9, "from_the_nearest_Rh_site_A": 0.07, "Bader_charge_e": 0.21}, "over_the_lowest_form_eV": {"r²SCAN": 0.0}}, {"form": "B", "Cu": {"height_A": 4.13, "neighbours_A": {"Rh": [2.62, 2.65, 2.66, 2.66, 2.67, 2.67, 2.68, 2.69, 2.7, 2.7, 2.71, 2.71]}, "next_atom_beyond_those_A": 3.71, "Voronoi_volume_A3": 13.5, "from_the_nearest_Rh_site_A": 0.02, "Bader_charge_e": 0.23}, "over_the_lowest_form_eV": {"r²SCAN": 0.03}}, {"form": "C", "Cu": {"height_A": 0.59, "neighbours_A": {"Rh": [2.43, 2.57, 2.57, 2.59, 2.61, 2.67, 2.67, 2.71, 2.72]}, "next_atom_beyond_those_A": 3.18, "Voronoi_volume_A3": 14.2, "from_the_nearest_Rh_site_A": 0.03, "Bader_charge_e": 0.15}, "over_the_lowest_form_eV": {"r²SCAN": 0.04}}], "lowest_form_over_the_lowest_state_of_Cu_here_eV": {"r²SCAN": 0.0, "PBEsol": 0.0, "RPBE": 0.0}}, {"defect": "Cu in place of Rh, with one Rh vacancy", "searched": {"PET-MAD": {"starts": 167, "forms": 161, "paths": 624}, "r²SCAN": {"forms": 25, "paths": 15, "further_tops_looked_at": 28}}, "forms": [{"form": "A", "Cu": {"height_A": 1.83, "neighbours_A": {"Rh": [2.43, 2.53, 2.56, 2.58, 2.58, 2.6, 2.67, 2.69, 2.73, 2.74]}, "next_atom_beyond_those_A": 3.58, "Voronoi_volume_A3": 13.8, "from_the_nearest_Rh_site_A": 0.06, "Bader_charge_e": 0.21}, "emptiest_Rh_site_before_it_was_emptied": {"height_A": 1.77, "neighbours_A": {"Rh": [2.45, 2.6, 2.63, 2.63, 2.64, 2.64, 2.67, 2.67, 2.72, 2.72]}, "next_atom_beyond_those_A": 3.56, "Voronoi_volume_A3": 14.3}, "nearest_atom_to_that_site_now_A": 2.16, "Cu_to_that_A": 6.03, "over_the_lowest_form_eV": {"r²SCAN": 0.0}}, {"form": "B", "Cu": {"height_A": 0.59, "neighbours_A": {"Rh": [2.44, 2.56, 2.57, 2.58, 2.6, 2.62, 2.63, 2.68, 2.7]}, "next_atom_beyond_those_A": 3.11, "Voronoi_volume_A3": 13.8, "from_the_nearest_Rh_site_A": 0.08, "Bader_charge_e": 0.15}, "emptiest_Rh_site_before_it_was_emptied": {"height_A": 1.77, "neighbours_A": {"Rh": [2.45, 2.6, 2.63, 2.63, 2.64, 2.64, 2.67, 2.67, 2.72, 2.72]}, "next_atom_beyond_those_A": 3.56, "Voronoi_volume_A3": 14.3}, "nearest_atom_to_that_site_now_A": 2.16, "Cu_to_that_A": 4.58, "over_the_lowest_form_eV": {"r²SCAN": 0.03}}, {"form": "C", "Cu": {"height_A": 4.13, "neighbours_A": {"Rh": [2.62, 2.65, 2.65, 2.65, 2.67, 2.67, 2.67, 2.69, 2.7, 2.7, 2.7, 2.73]}, "next_atom_beyond_those_A": 3.71, "Voronoi_volume_A3": 13.5, "from_the_nearest_Rh_site_A": 0.02, "Bader_charge_e": 0.23}, "emptiest_Rh_site_before_it_was_emptied": {"height_A": 1.77, "neighbours_A": {"Rh": [2.45, 2.6, 2.63, 2.63, 2.64, 2.64, 2.67, 2.67, 2.72, 2.72]}, "next_atom_beyond_those_A": 3.56, "Voronoi_volume_A3": 14.3}, "nearest_atom_to_that_site_now_A": 2.18, "Cu_to_that_A": 4.63, "over_the_lowest_form_eV": {"r²SCAN": 0.04}}, {"form": "D", "Cu": {"height_A": 0.59, "neighbours_A": {"Rh": [2.41, 2.54, 2.56, 2.57, 2.59, 2.65, 2.68, 2.7, 2.73]}, "next_atom_beyond_those_A": 3.16, "Voronoi_volume_A3": 13.9, "from_the_nearest_Rh_site_A": 0.05, "Bader_charge_e": 0.15}, "emptiest_Rh_site_before_it_was_emptied": {"height_A": 0.58, "neighbours_A": {"Rh": [2.45, 2.59, 2.59, 2.6, 2.61, 2.7, 2.7, 2.72, 2.72]}, "next_atom_beyond_those_A": 3.22, "Voronoi_volume_A3": 14.4}, "nearest_atom_to_that_site_now_A": 2.22, "Cu_to_that_A": 4.97, "over_the_lowest_form_eV": {"r²SCAN": 0.15}}, {"form": "E", "Cu": {"height_A": 0.89, "neighbours_A": {"Rh": [2.65, 2.67, 2.67, 2.7, 2.72, 2.78, 2.79, 2.79, 2.82]}, "next_atom_beyond_those_A": 3.14, "Voronoi_volume_A3": 17.0, "from_the_nearest_Rh_site_A": 0.11, "Bader_charge_e": 0.26}, "emptiest_Rh_site_before_it_was_emptied": {"height_A": 0.58, "neighbours_A": {"Rh": [2.45, 2.59, 2.59, 2.6, 2.61, 2.7, 2.7, 2.72, 2.72]}, "next_atom_beyond_those_A": 3.22, "Voronoi_volume_A3": 14.4}, "nearest_atom_to_that_site_now_A": 2.26, "Cu_to_that_A": 2.61, "over_the_lowest_form_eV": {"r²SCAN": 0.2}}, {"form": "F", "Cu": {"height_A": 0.6, "neighbours_A": {"Rh": [2.43, 2.56, 2.57, 2.59, 2.59, 2.66, 2.7, 2.71]}, "next_atom_beyond_those_A": 3.21, "Voronoi_volume_A3": 15.9, "from_the_nearest_Rh_site_A": 0.05, "Bader_charge_e": 0.17}, "emptiest_Rh_site_before_it_was_emptied": {"height_A": 0.99, "neighbours_A": {"Rh": [2.7, 2.7, 2.72, 2.72, 2.72, 2.72, 2.73, 2.73, 2.73, 2.77]}, "next_atom_beyond_those_A": 3.31, "Voronoi_volume_A3": 16.0}, "nearest_atom_to_that_site_now_A": 2.67, "Cu_to_that_A": 2.7, "over_the_lowest_form_eV": {"r²SCAN": 0.27}}, {"form": "G", "Cu": {"height_A": 0.58, "neighbours_A": {"Rh": [2.43, 2.57, 2.58, 2.58, 2.61, 2.65, 2.7, 2.72]}, "next_atom_beyond_those_A": 3.15, "Voronoi_volume_A3": 16.1, "from_the_nearest_Rh_site_A": 0.05, "Bader_charge_e": 0.17}, "emptiest_Rh_site_before_it_was_emptied": {"height_A": 0.99, "neighbours_A": {"Rh": [2.7, 2.7, 2.72, 2.72, 2.72, 2.72, 2.73, 2.73, 2.73, 2.77]}, "next_atom_beyond_those_A": 3.31, "Voronoi_volume_A3": 16.0}, "nearest_atom_to_that_site_now_A": 2.65, "Cu_to_that_A": 2.67, "over_the_lowest_form_eV": {"r²SCAN": 0.29}}], "lowest_form_over_the_lowest_state_of_Cu_here_eV": {"r²SCAN": 1.3, "PBEsol": 1.43, "RPBE": 1.2}, "main_hops": [{"hop": 1, "between_forms": ["E", "G"], "atoms_that_move_A": [["Cu", 2.58]], "Cu_at_the_top": {"height_A": 0.13, "neighbours_A": {"Rh": [2.4, 2.48, 2.55, 2.64, 2.7, 2.82]}, "next_atom_beyond_those_A": 3.07, "Voronoi_volume_A3": 18.0, "Bader_charge_e": 0.24}, "top_over_its_two_ends_eV": {"r²SCAN": [0.37, 0.28]}, "top_over_the_lowest_form_eV": {"r²SCAN": 0.57}}, {"hop": 2, "between_forms": ["one that isn't listed", "B"], "atoms_that_move_A": [["Rh", 2.64]], "Rh_at_the_top": {"height_A": 1.66, "neighbours_A": {"Rh": [2.41, 2.48, 2.55, 2.72, 2.74, 2.76, 2.79], "Cu": [2.69]}, "next_atom_beyond_those_A": 3.24, "Voronoi_volume_A3": 16.4, "Bader_charge_e": 0.03}, "top_over_the_lowest_form_eV": {"r²SCAN": 0.88}}, {"hop": 3, "between_forms": ["one that isn't listed", "one that isn't listed"], "atoms_that_move_A": [["Rh", 2.64]], "Rh_at_the_top": {"height_A": 1.6, "neighbours_A": {"Rh": [2.44, 2.5, 2.5, 2.64, 2.66, 2.81, 2.9, 3.0]}, "next_atom_beyond_those_A": 3.16, "Voronoi_volume_A3": 16.8, "Bader_charge_e": 0.04}, "top_over_the_lowest_form_eV": {"r²SCAN": 0.89}}, {"hop": 4, "between_forms": ["one that isn't listed", "one that isn't listed"], "atoms_that_move_A": [["Rh", 2.31]], "Rh_at_the_top": {"height_A": 1.1, "neighbours_A": {"Rh": [2.43, 2.44, 2.45]}, "next_atom_beyond_those_A": 2.81, "Voronoi_volume_A3": 17.5, "Bader_charge_e": 0.03}, "top_over_the_lowest_form_eV": {"r²SCAN": 0.9}}, {"hop": 5, "between_forms": ["one that isn't listed", "E"], "atoms_that_move_A": [["Rh", 2.29]], "Rh_at_the_top": {"height_A": 1.13, "neighbours_A": {"Rh": [2.41, 2.44, 2.44]}, "next_atom_beyond_those_A": 2.77, "Voronoi_volume_A3": 17.3, "Bader_charge_e": 0.02}, "top_over_the_lowest_form_eV": {"r²SCAN": 0.92}}, {"hop": 6, "between_forms": ["D", "G"], "atoms_that_move_A": [["Rh", 2.58]], "Rh_at_the_top": {"height_A": 0.55, "neighbours_A": {"Rh": [2.44, 2.5, 2.53, 2.65, 2.66, 2.86, 3.02]}, "next_atom_beyond_those_A": 3.22, "Voronoi_volume_A3": 17.9, "Bader_charge_e": 0.02}, "top_over_its_two_ends_eV": {"r²SCAN": [0.77, 0.63]}, "top_over_the_lowest_form_eV": {"r²SCAN": 0.92}}, {"hop": 7, "between_forms": ["one that isn't listed", "B"], "atoms_that_move_A": [["Rh", 2.35]], "Rh_at_the_top": {"height_A": 1.2, "neighbours_A": {"Rh": [2.42, 2.43, 2.45]}, "next_atom_beyond_those_A": 2.79, "Voronoi_volume_A3": 17.1, "Bader_charge_e": 0.05}, "top_over_the_lowest_form_eV": {"r²SCAN": 0.94}}, {"hop": 8, "between_forms": ["D", "F"], "atoms_that_move_A": [["Rh", 2.6]], "Rh_at_the_top": {"height_A": 0.17, "neighbours_A": {"Rh": [2.4, 2.49, 2.56, 2.68, 2.76, 2.82]}, "next_atom_beyond_those_A": 3.06, "Voronoi_volume_A3": 18.2, "Bader_charge_e": 0.03}, "top_over_its_two_ends_eV": {"r²SCAN": [0.8, 0.68]}, "top_over_the_lowest_form_eV": {"r²SCAN": 0.95}}], "lowest_route_along_[001]": {"hops_in_a_repeat": 18, "repeat_A": {"[001]": 3.8, "[1-30]": 0.0}, "highest_hop": 6, "migration_barrier_eV": {"r²SCAN": 0.92, "PBEsol": 0.99, "RPBE": 0.79}}, "lowest_route_along_[1-30]": {"hops_in_a_repeat": 20, "repeat_A": {"[001]": 0.0, "[1-30]": 6.01}, "highest_hop": 8, "migration_barrier_eV": {"r²SCAN": 0.95, "PBEsol": 1.01, "RPBE": 0.84}}}, {"defect": "Cu as an interstitial, or on a site beside an interstitial Rh atom", "searched": {"PET-MAD": {"starts": 146, "forms": 44, "paths": 550}, "r²SCAN": {"forms": 7, "paths": 5, "further_tops_looked_at": 3}}, "forms": [{"form": "A", "Cu": {"height_A": 0.8, "neighbours_A": {"Rh": [2.36, 2.37, 2.43, 2.44, 2.49, 2.49, 2.5, 2.7]}, "next_atom_beyond_those_A": 3.03, "Voronoi_volume_A3": 12.7, "from_the_nearest_Rh_site_A": 1.69, "Bader_charge_e": 0.17}, "host_atoms_well_off_their_sites": 1, "over_the_lowest_form_eV": {"r²SCAN": 0.0}}, {"form": "B", "Cu": {"height_A": 1.16, "neighbours_A": {"Rh": [2.42, 2.45, 2.48, 2.49, 2.55, 2.63, 2.71, 2.73, 2.96, 3.01]}, "next_atom_beyond_those_A": 3.32, "Voronoi_volume_A3": 13.9, "from_the_nearest_Rh_site_A": 1.54, "Bader_charge_e": 0.19}, "host_atoms_well_off_their_sites": 3, "over_the_lowest_form_eV": {"r²SCAN": 0.35}}, {"form": "C", "Cu": {"height_A": 0.01, "neighbours_A": {"Rh": [2.48, 2.49, 2.49, 2.61, 2.63, 2.65, 2.67, 2.69, 2.71, 2.94]}, "next_atom_beyond_those_A": 3.3, "Voronoi_volume_A3": 14.2, "from_the_nearest_Rh_site_A": 1.18, "Bader_charge_e": 0.23}, "Rh_atom_farthest_off_a_site": {"height_A": 1.17, "neighbours_A": {"Rh": [2.45, 2.5, 2.53, 2.58, 2.68, 2.72, 2.79, 2.88, 2.97], "Cu": [2.48]}, "next_atom_beyond_those_A": 3.37, "Voronoi_volume_A3": 14.3, "from_the_nearest_Rh_site_A": 1.57}, "Cu_to_that_A": 2.48, "host_atoms_well_off_their_sites": 3, "over_the_lowest_form_eV": {"r²SCAN": 0.62}}, {"form": "D", "Cu": {"height_A": 1.83, "neighbours_A": {"Rh": [2.51, 2.52, 2.59, 2.61, 2.61, 2.62, 2.71, 2.71, 2.75, 2.75, 2.79, 2.79]}, "next_atom_beyond_those_A": 3.63, "Voronoi_volume_A3": 13.3, "from_the_nearest_Rh_site_A": 0.07, "Bader_charge_e": 0.25}, "Rh_atom_farthest_off_a_site": {"height_A": 1.2, "neighbours_A": {"Rh": [2.46, 2.49, 2.52, 2.52, 2.63, 2.63, 2.75, 2.75, 2.82]}, "next_atom_beyond_those_A": 3.11, "Voronoi_volume_A3": 14.4, "from_the_nearest_Rh_site_A": 1.46}, "Cu_to_that_A": 4.32, "host_atoms_well_off_their_sites": 4, "over_the_lowest_form_eV": {"r²SCAN": 0.64}}, {"form": "E", "Cu": {"height_A": 1.13, "neighbours_A": {"Rh": [2.6, 2.64, 2.66, 2.67, 2.68, 2.69, 2.69, 2.69, 2.7, 2.72, 2.74]}, "next_atom_beyond_those_A": 3.59, "Voronoi_volume_A3": 14.4, "from_the_nearest_Rh_site_A": 0.14, "Bader_charge_e": 0.22}, "Rh_atom_farthest_off_a_site": {"height_A": 1.11, "neighbours_A": {"Rh": [2.45, 2.49, 2.53, 2.53, 2.57, 2.69, 2.71, 2.89, 3.03, 3.18], "Cu": [2.67]}, "next_atom_beyond_those_A": 3.62, "Voronoi_volume_A3": 14.2, "from_the_nearest_Rh_site_A": 1.62}, "Cu_to_that_A": 2.67, "host_atoms_well_off_their_sites": 4, "over_the_lowest_form_eV": {"r²SCAN": 0.73}}], "lowest_form_over_the_lowest_state_of_Cu_here_eV": {"r²SCAN": 0.44, "PBEsol": 0.49, "RPBE": 0.45}, "main_hops": [{"hop": 1, "between_forms": ["D", "B"], "atoms_that_move_A": [["Rh", 1.76], ["Rh", 1.63], ["Cu", 1.57], ["Rh", 1.44], ["Rh", 1.22], ["Rh", 1.15], ["Rh", 1.13]], "Cu_at_the_top": {"height_A": 1.84, "neighbours_A": {"Rh": [2.49, 2.51, 2.59, 2.6, 2.61, 2.61, 2.7, 2.72, 2.73, 2.75, 2.77]}, "next_atom_beyond_those_A": 3.34, "Voronoi_volume_A3": 13.5, "Bader_charge_e": 0.23}, "top_over_its_two_ends_eV": {"r²SCAN": [0.27, 0.56]}, "top_over_the_lowest_form_eV": {"r²SCAN": 0.91}}, {"hop": 2, "between_forms": ["C", "E"], "atoms_that_move_A": [["Rh", 1.74], ["Rh", 1.67], ["Rh", 1.65], ["Rh", 1.58], ["Cu", 1.31], ["Rh", 1.18], ["Rh", 1.12]], "Cu_at_the_top": {"height_A": 1.05, "neighbours_A": {"Rh": [2.59, 2.61, 2.64, 2.66, 2.67, 2.68, 2.69, 2.69, 2.72, 2.76]}, "next_atom_beyond_those_A": 3.44, "Voronoi_volume_A3": 15.1, "Bader_charge_e": 0.23}, "top_over_its_two_ends_eV": {"r²SCAN": [0.38, 0.27]}, "top_over_the_lowest_form_eV": {"r²SCAN": 1.0}}], "lowest_route_along_[001]": {"hops_in_a_repeat": 4, "repeat_A": {"[001]": 3.8, "[1-30]": 0.0}, "highest_hop": 1, "migration_barrier_eV": {"r²SCAN": 0.91, "PBEsol": 0.98, "RPBE": 0.79}}, "lowest_route_along_[1-30]": {"hops_in_a_repeat": 6, "repeat_A": {"[001]": 0.0, "[1-30]": 6.01}, "highest_hop": 2, "migration_barrier_eV": {"r²SCAN": 1.0, "PBEsol": 1.05, "RPBE": 0.83}}}], "result": {"in the perfect crystal": {"carried_in_r²SCAN_by": "Cu in place of Rh, with one Rh vacancy", "activation_energy_eV": {"r²SCAN": 3.44, "PBEsol": 3.78, "RPBE": 3.21}}, "along [001]": {"carried_in_r²SCAN_by": "Cu as an interstitial, or on a site beside an interstitial Rh atom", "activation_energy_eV": {"r²SCAN": 1.35, "PBEsol": 1.46, "RPBE": 1.25}}, "along [1-30]": {"carried_in_r²SCAN_by": "Cu as an interstitial, or on a site beside an interstitial Rh atom", "activation_energy_eV": {"r²SCAN": 1.44, "PBEsol": 1.53, "RPBE": 1.28}}, "segregation_energy_eV_negative_if_bound": {"r²SCAN": -0.16, "PBEsol": -0.21, "RPBE": -0.15}, "easiest_top_over_the_lowest_state_in_the_perfect_crystal_eV": {"r²SCAN": 1.19, "PBEsol": 1.25, "RPBE": 1.1}, "easiest_direction_less_the_perfect_crystal_eV": {"r²SCAN": -2.09, "PBEsol": -2.32, "RPBE": -1.97}, "agreement": "The methods agree on the sign. In r²SCAN, PBEsol and RPBE the activation energy is lower along the boundary. They span 0.35 eV, or 15% of the largest.", "with_the_segregation_energy_counted": {"about": "That difference plus the segregation energy is the change in the activation energy of the flux of Cu, while it's dilute and in equilibrium with the perfect crystal. A strongly bound one soon fills its sites, and then gains less.", "easiest_direction_less_the_perfect_crystal_eV": {"r²SCAN": -2.24, "PBEsol": -2.53, "RPBE": -2.11}, "agreement": "The methods agree on the sign. In r²SCAN, PBEsol and RPBE that flux has a lower activation energy along the boundary. They span 0.42 eV, or 17% of the largest."}, "log10_rates": {"about": "The common logarithm of (kT/h) exp(−E/kT), per second, with that activation energy as E. The prefactor is assumed, and entropies and correlation are left out, so it may be off by a few powers of ten.", "at_100_C": {"easiest direction": {"r²SCAN": -5.3, "PBEsol": -6.8, "RPBE": -4.0, "spread": 2.8}, "perfect crystal": {"r²SCAN": -33.6, "PBEsol": -38.2, "RPBE": -30.5, "spread": 7.7}}, "at_400_C": {"easiest direction": {"r²SCAN": 3.0, "PBEsol": 2.2, "RPBE": 3.8, "spread": 1.6}, "perfect crystal": {"r²SCAN": -12.6, "PBEsol": -15.2, "RPBE": -10.9, "spread": 4.3}}}}, "structures": {"of": "Cu as an interstitial, or on a site beside an interstitial Rh atom, at the boundary, relaxed in r²SCAN", "cell_A": [[7.6012, 6.0093, 0.0], [-7.6012, 6.0093, 0.0], [0.0, 0.0, 23.541]], "boundary_at_z_A": 11.77, "symbols": "Rh Rh Rh Rh Rh Rh Rh Rh Rh Rh Rh Rh Rh Rh Rh Rh Rh Rh Rh Rh Rh Rh Rh Rh Rh Rh Rh Rh Rh Rh Rh Rh Rh Rh Rh Rh Rh Rh Rh Rh Rh Rh Rh Rh Rh Rh Rh Rh Rh Rh Rh Rh Rh Rh Rh Rh Rh Rh Rh Rh Rh Rh Rh Rh Rh Rh Rh Rh Rh Rh Rh Rh Rh Rh Rh Rh Rh Rh Rh Rh Rh Rh Rh Rh Rh Rh Rh Rh Rh Rh Rh Rh Rh Rh Rh Rh Rh Rh Rh Rh Rh Rh Rh Rh Rh Rh Rh Rh Rh Rh Rh Rh Rh Rh Rh Rh Rh Rh Rh Rh Rh Rh Rh Rh Rh Rh Rh Rh Rh Rh Rh Rh Rh Rh Rh Rh Rh Rh Rh Rh Rh Rh Rh Rh Rh Rh Rh Rh Rh Rh Rh Rh Cu", "lowest_form_A": [[-1.9, 8.8, 0.58], [-3.8, 6.89, 0.99], [-1.9, 11.11, 1.77], [-1.9, 8.11, 21.77], [-3.8, 9.9, 22.55], [-1.9, 11.8, 22.96], [1.9, 2.79, 0.58], [0.0, 0.88, 0.99], [1.9, 5.11, 1.77], [1.9, 2.1, 21.77], [0.0, 3.89, 22.55], [1.9, 5.79, 22.96], [1.9, 8.8, 0.58], [0.0, 6.89, 0.99], [1.9, 11.11, 1.77], [1.9, 8.11, 21.77], [0.0, 9.9, 22.55], [1.9, 11.8, 22.96], [5.7, 8.8, 0.58], [3.8, 6.89, 0.99], [5.7, 11.11, 1.77], [5.7, 8.11, 21.77], [3.8, 9.9, 22.55], [5.7, 11.8, 22.96], [-3.8, 9.3, 2.27], [-1.9, 7.5, 2.85], [-3.8, 11.69, 3.48], [-1.9, 9.89, 4.1], [-3.8, 8.09, 4.68], [-1.91, 6.3, 5.25], [-3.8, 10.49, 5.87], [-1.91, 8.68, 6.51], [-3.8, 6.9, 7.11], [-1.9, 11.09, 7.62], [-3.8, 9.3, 8.32], [-1.92, 7.47, 8.94], [-3.8, 11.75, 9.41], [-1.67, 9.88, 9.94], [-1.77, 6.05, 11.19], [-1.8, 9.28, 12.37], [-3.81, 11.28, 12.92], [-1.9, 6.95, 13.51], [-3.8, 8.79, 14.06], [-1.9, 10.55, 14.67], [-3.8, 6.35, 15.26], [-1.91, 8.15, 15.89], [-3.8, 9.94, 16.49], [-1.91, 11.73, 17.07], [-3.8, 7.52, 17.67], [-1.9, 9.33, 18.29], [-3.8, 11.13, 18.88], [-1.9, 6.9, 19.44], [-3.8, 8.71, 20.07], [-1.9, 10.52, 20.69], [-3.8, 6.31, 21.28], [0.0, 3.3, 2.26], [1.9, 1.5, 2.85], [-0.0, 5.69, 3.47], [1.9, 3.88, 4.1], [0.01, 2.08, 4.67], [1.91, 0.29, 5.25], [-0.01, 4.48, 5.86], [1.91, 2.67, 6.51], [0.01, 0.88, 7.05], [1.9, 5.08, 7.62], [-0.05, 3.25, 8.21], [1.92, 1.46, 8.94], [-0.01, 5.69, 9.42], [1.67, 3.87, 9.95], [-0.03, 2.04, 10.77], [1.77, 0.04, 11.19], [1.8, 3.27, 12.37], [-0.0, 5.15, 12.86], [1.9, 0.94, 13.52], [-0.02, 2.73, 14.09], [1.89, 4.54, 14.68], [0.01, 0.34, 15.27], [1.91, 2.14, 15.89], [-0.01, 3.94, 16.48], [1.9, 5.72, 17.07], [0.0, 1.52, 17.66], [1.9, 3.32, 18.29], [-0.0, 5.12, 18.86], [1.9, 0.9, 19.44], [0.0, 2.7, 20.07], [1.9, 4.51, 20.7], [0.0, 0.3, 21.28], [-0.0, 9.3, 2.26], [1.9, 7.5, 2.84], [0.0, 11.7, 3.47], [1.9, 9.89, 4.09], [-0.01, 8.09, 4.67], [1.89, 6.3, 5.24], [0.01, 10.49, 5.86], [1.92, 8.67, 6.46], [-0.01, 6.89, 7.05], [1.92, 11.1, 7.64], [0.04, 9.26, 8.21], [1.91, 7.45, 8.88], [0.01, 11.7, 9.42], [1.9, 9.83, 9.96], [0.03, 8.05, 10.76], [1.9, 6.15, 11.18], [1.88, 9.24, 12.35], [-0.01, 11.16, 12.86], [1.88, 6.94, 13.55], [0.01, 8.74, 14.09], [1.91, 10.54, 14.64], [-0.01, 6.34, 15.27], [1.91, 8.15, 15.9], [0.0, 9.94, 16.48], [1.9, 11.73, 17.04], [-0.0, 7.53, 17.67], [1.9, 9.33, 18.29], [-0.0, 11.12, 18.87], [1.89, 6.91, 19.44], [-0.0, 8.71, 20.07], [1.9, 10.52, 20.7], [-0.0, 6.31, 21.28], [3.8, 9.3, 2.25], [5.7, 7.5, 2.84], [3.8, 11.7, 3.47], [5.7, 9.89, 4.09], [3.8, 8.09, 4.64], [5.71, 6.3, 5.24], [3.8, 10.49, 5.87], [5.68, 8.67, 6.46], [3.8, 6.88, 7.03], [5.68, 11.1, 7.65], [3.8, 9.27, 8.26], [5.69, 7.45, 8.88], [3.8, 11.69, 9.52], [5.7, 9.83, 9.96], [3.8, 8.08, 10.78], [5.7, 6.15, 11.18], [5.71, 9.24, 12.35], [3.8, 11.09, 12.78], [5.71, 6.94, 13.55], [3.8, 8.73, 14.04], [5.68, 10.54, 14.64], [3.8, 6.35, 15.31], [5.69, 8.15, 15.9], [3.8, 9.94, 16.47], [5.69, 11.73, 17.04], [3.8, 7.54, 17.69], [5.7, 9.34, 18.29], [3.8, 11.12, 18.86], [5.7, 6.91, 19.44], [3.8, 8.72, 20.08], [5.7, 10.52, 20.7], [3.8, 6.31, 21.28], [-3.81, 7.48, 11.69], [-3.8, 9.81, 10.97]], "top_of_the_easiest_route_A": [[-1.9, 8.8, 0.58], [-3.8, 6.89, 0.99], [-1.9, 11.11, 1.77], [-1.9, 8.11, 21.77], [-3.8, 9.9, 22.55], [-1.9, 11.8, 22.96], [1.9, 2.79, 0.58], [0.0, 0.88, 0.99], [1.9, 5.11, 1.77], [1.9, 2.1, 21.77], [0.0, 3.89, 22.55], [1.9, 5.79, 22.96], [1.9, 8.8, 0.58], [0.0, 6.89, 0.99], [1.9, 11.11, 1.77], [1.9, 8.11, 21.77], [0.0, 9.9, 22.55], [1.9, 11.8, 22.96], [5.7, 8.8, 0.58], [3.8, 6.89, 0.99], [5.7, 11.11, 1.77], [5.7, 8.11, 21.77], [3.8, 9.9, 22.55], [5.7, 11.8, 22.96], [-3.8, 9.31, 2.26], [-1.9, 7.51, 2.85], [-3.8, 11.7, 3.48], [-1.9, 9.9, 4.11], [-3.8, 8.1, 4.68], [-1.9, 6.32, 5.25], [-3.8, 10.51, 5.88], [-1.9, 8.71, 6.51], [-3.79, 6.92, 7.07], [-1.9, 11.12, 7.64], [-3.82, 9.31, 8.27], [-1.91, 7.5, 8.89], [0.1, 10.86, 12.44], [-3.8, 8.06, 10.73], [-1.9, 6.22, 11.19], [-1.8, 9.02, 12.28], [-3.84, 10.45, 11.82], [-1.92, 6.84, 13.58], [-3.82, 8.68, 14.0], [-1.94, 10.55, 14.5], [-3.83, 6.29, 15.27], [-1.93, 8.13, 15.87], [-3.8, 9.92, 16.42], [-1.92, 11.7, 17.02], [-3.8, 7.51, 17.67], [-1.91, 9.32, 18.28], [-3.8, 11.1, 18.86], [-1.91, 6.89, 19.45], [-3.8, 8.7, 20.07], [-1.9, 10.52, 20.69], [-3.8, 6.31, 21.29], [0.0, 3.3, 2.26], [1.9, 1.5, 2.84], [0.0, 5.7, 3.47], [1.9, 3.89, 4.1], [0.01, 2.1, 4.68], [1.9, 0.3, 5.24], [0.0, 4.5, 5.87], [1.9, 2.69, 6.48], [0.01, 0.9, 7.06], [1.9, 5.12, 7.64], [0.01, 3.31, 8.28], [1.91, 1.5, 8.89], [0.0, 5.72, 9.48], [1.89, 3.91, 10.02], [-0.04, 2.08, 10.74], [1.94, 0.24, 11.17], [1.73, 3.06, 12.35], [-0.02, 5.1, 12.77], [1.83, 0.84, 13.56], [0.01, 2.81, 14.16], [1.94, 4.49, 14.62], [0.03, 0.27, 15.38], [1.92, 2.11, 15.9], [0.0, 3.91, 16.51], [1.89, 5.7, 17.05], [0.0, 1.5, 17.68], [1.9, 3.31, 18.29], [0.0, 5.11, 18.88], [1.9, 0.88, 19.45], [-0.0, 2.69, 20.06], [1.9, 4.5, 20.7], [-0.0, 0.29, 21.28], [0.0, 9.31, 2.26], [1.9, 7.51, 2.85], [0.0, 11.71, 3.47], [1.9, 9.9, 4.09], [0.0, 8.11, 4.68], [1.9, 6.31, 5.25], [0.01, 10.51, 5.88], [1.91, 8.7, 6.47], [-0.0, 6.91, 7.07], [1.93, 11.12, 7.63], [0.02, 9.32, 8.27], [1.9, 7.52, 8.87], [0.06, 11.71, 9.44], [1.92, 9.91, 10.0], [0.01, 8.13, 10.7], [1.87, 6.28, 11.2], [1.99, 9.08, 12.35], [6.42, 6.86, 13.3], [1.7, 6.87, 13.61], [-0.02, 8.7, 14.07], [1.84, 10.48, 14.62], [-0.04, 6.28, 15.32], [1.88, 8.12, 15.93], [-0.03, 9.91, 16.47], [1.91, 11.7, 17.08], [-0.03, 7.51, 17.68], [1.88, 9.32, 18.3], [-0.02, 11.11, 18.87], [1.89, 6.89, 19.44], [-0.01, 8.7, 20.07], [1.9, 10.52, 20.7], [-0.0, 6.31, 21.29], [3.8, 9.31, 2.26], [5.7, 7.51, 2.85], [3.8, 11.71, 3.47], [5.71, 9.9, 4.09], [3.8, 8.11, 4.66], [5.71, 6.31, 5.25], [3.81, 10.52, 5.85], [5.7, 8.71, 6.47], [3.8, 6.91, 7.04], [5.7, 11.12, 7.65], [3.81, 9.31, 8.25], [5.71, 7.5, 8.84], [3.81, 11.7, 9.47], [5.7, 9.91, 10.0], [3.84, 8.19, 10.68], [5.76, 6.12, 11.03], [5.69, 9.2, 12.4], [3.78, 11.11, 12.78], [4.04, 6.71, 12.78], [3.78, 8.82, 14.17], [5.68, 10.5, 14.69], [3.78, 6.32, 15.3], [5.7, 8.07, 15.86], [3.79, 9.92, 16.52], [5.67, 11.71, 17.08], [3.8, 7.51, 17.68], [5.7, 9.32, 18.29], [3.79, 11.11, 18.9], [5.69, 6.89, 19.43], [3.79, 8.7, 20.07], [5.7, 10.51, 20.69], [3.8, 6.3, 21.27], [-3.82, 11.73, 9.44], [-1.89, 9.88, 9.94]]}, "notes_on_the_results": {"doubts": ["For Cu as an interstitial, or on a site beside an interstitial Rh atom, at the boundary: its highest hop along [001] moves 7 atoms at once, by 9.9 Å in all, in a cell only 9.7 Å wide, so its barrier may depend on that width.", "For Cu as an interstitial, or on a site beside an interstitial Rh atom, at the boundary: its highest hop along [1-30] moves 7 atoms at once, by 10.2 Å in all, in a cell only 9.7 Å wide, so its barrier may depend on that width."]}, "run_times": ["search for forms and paths on the learned potential PET-MAD, 21 runs (107 to 153 atoms): 2 to 1,201 s each on 8 vCPUs (AMD EPYC, AMD EPYC 9755, Intel Xeon).", "search for forms and paths on the learned potential PET-MAD, 3 runs (151 to 153 atoms): 47 to 3,188 s each on 16 vCPUs (AMD EPYC 9755, Intel Xeon).", "r²SCAN relaxations of forms, paths and saddles in the DFT code, 75 runs (107 to 153 atoms): 220 to 9,032 s each on 8 vCPUs (AMD EPYC, Intel Xeon).", "r²SCAN single point, with a search for lower electronic states, in the DFT code, 7 runs (152 to 153 atoms): 1,040 to 1,489 s each on 16 vCPUs (AMD EPYC, Intel Xeon).", "PBEsol stresses of the perfect crystal, for its lattice, in the DFT code (1 atoms): 6 s on 16 vCPUs (AMD EPYC).", "PBEsol single point, with a search for lower electronic states, in the DFT code, 11 runs (151 to 153 atoms): 24 to 36 s each on one H100.", "RPBE stresses of the perfect crystal, for its lattice, in the DFT code (1 atoms): 5 s on 16 vCPUs (AMD EPYC).", "RPBE single point, with a search for lower electronic states, in the DFT code, 11 runs (151 to 153 atoms): 26 to 33 s each on one H100.", "r²SCAN single point, with a search for lower electronic states, in the DFT code, 25 runs (107 to 153 atoms): 35 to 67 s each on one H100.", "r²SCAN relaxations of forms, paths and saddles in the DFT code, 4 runs (153 atoms): 13 to 55 s each on one H100.", "force constants on the learned potential PET-MAD, from which DFT's optimiser starts, 3 runs (153 atoms): 60 to 89 s each on 8 vCPUs (AMD EPYC 9755).", "r²SCAN single point, with a search for lower electronic states, in the DFT code, 2 runs (108 to 152 atoms): 39 to 40 s each on one H200.", "PBEsol single point, with a search for lower electronic states, in the DFT code (152 atoms): 24 s on one H200.", "RPBE single point, with a search for lower electronic states, in the DFT code (152 atoms): 23 s on one H200.", "PBEsol single point, with a search for lower electronic states, in the DFT code, 5 runs (107 to 108 atoms): 139 to 588 s each on 8 vCPUs (AMD EPYC, AMD EPYC 9755, Intel Xeon).", "RPBE single point, with a search for lower electronic states, in the DFT code, 5 runs (107 to 108 atoms): 259 to 729 s each on 8 vCPUs (AMD EPYC, AMD EPYC 9755, Intel Xeon)."]}